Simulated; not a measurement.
{"series": "On bare rutile SnO₂(110), MCl₄ converts the oxide: one Sn atom leaves with Cl ligands, and the rest of the reagent stays", "what_changes": "the central atom M", "about": "These values are gathered from the members' own records, and the series may have further members that aren't given here. A pair of members is compared in the methods that have both. The methods disagree on it if two put it in opposite orders, each by more than any stated margin, and it's otherwise too close to tell if one is within that margin. Signs are counted likewise. A percentage is null where the mean size is within the margin. Agreement between methods doesn't show that they're right.", "quantities": [{"quantity": "the energy of the conversion, in eV", "methods_and_checks": ["A model of a step in thermal atomic layer etching. Materials and reagents are varied systematically, so this pair needn't be a known or workable etch. Each value is the energy of its equation's right side less the left, so a large positive one is a very unfavourable step. What isn't in square brackets is a gas. Each gas is the one written molecule, though some would condense or form dimers, as those of Al and Ga do strongly. A conversion counts from the free reagent and the bare surface, so it includes the binding of all that stays. The merely adsorbed reagent may lie far lower, so a negative value doesn't show that the oxide is etched. Plane-wave PAW DFT, with no zero-point terms. Learned potentials proposed the structures, r²SCAN+rVV10 converged them, and any other method is a single point on those. RPBE has no dispersion term, so can put a state that dispersion binds, as it does a large adsorbed molecule, far too high. This sort of step hasn't been checked against measurements on surfaces. With two or more ligands on the atom, one search alone can miss a far lower form. "], "members": [{"member": "Ge", "note": "[surface] + GeCl₄ → [converted surface] + SnCl₄. Its own record lists a doubt.", "r²SCAN+rVV10": 0.32, "HSE06-D3(BJ)": 0.4, "rev-vdW-DF2": 0.05, "RPBE": -0.16, "ωB97M-V": 0.35}, {"member": "Hf", "note": "[surface] + HfCl₄ → [converted surface] + SnCl₄. Its own record lists a doubt.", "r²SCAN+rVV10": -0.98, "HSE06-D3(BJ)": -1.18, "rev-vdW-DF2": -0.97, "RPBE": -0.93, "ωB97M-V": -1.24}, {"member": "Si", "note": "[surface] + SiCl₄ → [converted surface] + SnCl₄. Its own record lists a doubt.", "r²SCAN+rVV10": -0.42, "HSE06-D3(BJ)": -0.35, "rev-vdW-DF2": -0.88, "RPBE": -1.1, "ωB97M-V": -0.43}, {"member": "Ti", "note": "[surface] + TiCl₄ → [converted surface] + SnCl₄. Its own record lists a doubt.", "r²SCAN+rVV10": -0.59, "HSE06-D3(BJ)": -0.8, "rev-vdW-DF2": -0.74, "RPBE": -0.93, "ωB97M-V": -0.8}, {"member": "Zr", "note": "[surface] + ZrCl₄ → [converted surface] + SnCl₄. Its own record lists a doubt.", "r²SCAN+rVV10": -0.88, "HSE06-D3(BJ)": -1.08, "rev-vdW-DF2": -0.97, "RPBE": -0.82, "ωB97M-V": -1.17}], "agreement": {"margin": 0.03, "all methods but RPBE": {"on_each_member's_sign": {"agree": 5, "disagree": 0}, "on_each_pair's_order": {"agree": 8, "disagree": 1, "too_close_to_tell": 1}}, "all methods": {"on_each_member's_sign": {"agree": 4, "disagree": 1}, "on_each_pair's_order": {"agree": 4, "disagree": 4, "too_close_to_tell": 2}}, "HSE06-D3(BJ) against r²SCAN+rVV10": {"on_each_member's_sign": {"agree": 5, "disagree": 0}, "on_each_pair's_order": {"agree": 10, "disagree": 0}, "mean_difference": -0.092, "mean_absolute_difference_as_percent_of_the_mean_size": 23.8, "mean_absolute_difference_in_changes_between_members_as_percent_of_their_mean_size": 27.8}, "rev-vdW-DF2 against r²SCAN+rVV10": {"on_each_member's_sign": {"agree": 5, "disagree": 0}, "on_each_pair's_order": {"agree": 8, "disagree": 1, "too_close_to_tell": 1}, "mean_difference": -0.192, "mean_absolute_difference_as_percent_of_the_mean_size": 30.7, "mean_absolute_difference_in_changes_between_members_as_percent_of_their_mean_size": 36.6}, "ωB97M-V against r²SCAN+rVV10": {"on_each_member's_sign": {"agree": 5, "disagree": 0}, "on_each_pair's_order": {"agree": 10, "disagree": 0}, "mean_difference": -0.148, "mean_absolute_difference_as_percent_of_the_mean_size": 25.1, "mean_absolute_difference_in_changes_between_members_as_percent_of_their_mean_size": 29.1}, "RPBE against r²SCAN+rVV10": {"on_each_member's_sign": {"agree": 4, "disagree": 1}, "on_each_pair's_order": {"agree": 5, "disagree": 4, "too_close_to_tell": 1}, "mean_difference": -0.278, "mean_absolute_difference_as_percent_of_the_mean_size": 50.5, "mean_absolute_difference_in_changes_between_members_as_percent_of_their_mean_size": 65.7}}}]}